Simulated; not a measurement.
{"series": "P at the grain boundaries of Ir (fcc)", "what_changes": "the boundary", "about": "These values are gathered from the members' own records, and the series may have further members that aren't given here. A pair of members is compared in the methods that have both. The methods disagree on it if two put it in opposite orders, each by more than any stated margin, and it's otherwise too close to tell if one is within that margin. Signs are counted likewise. A percentage is null where the mean size is within the margin. Agreement between methods doesn't show that they're right.", "quantities": [{"quantity": "segregation energy, in eV: the guest's lowest form at the boundary less its lowest in the bulk, so negative where it's bound", "methods_and_checks": ["r²SCAN relaxations, from a learned potential's search, with the other methods as single points on those structures, scaled to their own lattices. They're at 0 K, with one guest in a small periodic cell. In our tests on 14 cases in metals, twice the area moved the lowest segregation energy by 0.04 eV on average (6% of the mean size, and at most 0.20 eV), and the change in the work of separation by 0.05 eV on average (5% of the mean size, and at most 0.39 eV). Harder searches on other potentials found a form over 0.05 eV lower, in the bulk or at the boundary, in none of 40 random cases, and on the faces in 1 of 40. This sort missed its lab check, of segregation energies in metals. Differences between guests' enthalpies in one metal were off by 0.43 eV, or 139% of their measured size. The median of three of our higher-energy boundaries stood for a polycrystal. Ours is the lowest site's energy at 0 K, while a measurement is made hot, and averages over many sites."], "members": [{"member": "Σ3 (111)[1-10] symmetric tilt boundary", "r²SCAN": -0.18, "PBEsol": -0.2, "RPBE": -0.18}, {"member": "Σ11 (113)[1-10] symmetric tilt boundary", "r²SCAN": -0.98, "PBEsol": -0.98, "RPBE": -0.89}, {"member": "Σ3 (112)[1-10] symmetric tilt boundary", "r²SCAN": -1.37, "PBEsol": -1.23, "RPBE": -1.26}, {"member": "Σ9 (221)[1-10] symmetric tilt boundary", "r²SCAN": -2.12, "PBEsol": -2.01, "RPBE": -1.92}, {"member": "Σ5 (001) twist boundary", "r²SCAN": -1.62, "PBEsol": -1.5, "RPBE": -1.45}, {"member": "Σ7 (321)[-111] symmetric tilt boundary", "r²SCAN": -2.0, "PBEsol": -1.94, "RPBE": -1.82}, {"member": "Σ9 (114)[1-10] symmetric tilt boundary", "r²SCAN": -2.23, "PBEsol": -2.12, "RPBE": -2.04}, {"member": "Σ5 (210)[001] symmetric tilt boundary", "r²SCAN": -2.19, "PBEsol": -2.13, "RPBE": -1.97}, {"member": "Σ5 (310)[001] symmetric tilt boundary", "r²SCAN": -2.36, "PBEsol": -2.26, "RPBE": -2.15}], "agreement": {"margin": 0.05, "all methods": {"on_each_member's_sign": {"agree": 9, "disagree": 0}, "on_each_pair's_order": {"agree": 34, "disagree": 0, "too_close_to_tell": 2}}, "PBEsol against r²SCAN": {"on_each_member's_sign": {"agree": 9, "disagree": 0}, "on_each_pair's_order": {"agree": 35, "disagree": 0, "too_close_to_tell": 1}, "mean_difference": 0.0756, "mean_absolute_difference_as_percent_of_the_mean_size": 4.8, "mean_absolute_difference_in_changes_between_members_as_percent_of_their_mean_size": 7.9}, "RPBE against r²SCAN": {"on_each_member's_sign": {"agree": 9, "disagree": 0}, "on_each_pair's_order": {"agree": 34, "disagree": 0, "too_close_to_tell": 2}, "mean_difference": 0.152, "mean_absolute_difference_as_percent_of_the_mean_size": 9.1, "mean_absolute_difference_in_changes_between_members_as_percent_of_their_mean_size": 9.9}}}, {"quantity": "change in the ideal work of separation, in eV for each guest, when the boundary is parted into two free faces, with the guest in its lowest form on or just under either face", "methods_and_checks": ["r²SCAN relaxations, from a learned potential's search, with the other methods as single points on those structures, scaled to their own lattices. They're at 0 K, with one guest in a small periodic cell. In our tests on 14 cases in metals, twice the area moved the lowest segregation energy by 0.04 eV on average (6% of the mean size, and at most 0.20 eV), and the change in the work of separation by 0.05 eV on average (5% of the mean size, and at most 0.39 eV). Harder searches on other potentials found a form over 0.05 eV lower, in the bulk or at the boundary, in none of 40 random cases, and on the faces in 1 of 40. This sort passed its lab check, of the sign of a guest's effect on cohesion in metals. Most of those measurements are loose, and the size of the change is unchecked."], "members": [{"member": "Σ3 (111)[1-10] symmetric tilt boundary", "r²SCAN": -3.39, "PBEsol": -3.11, "RPBE": -3.12}, {"member": "Σ11 (113)[1-10] symmetric tilt boundary", "r²SCAN": -3.03, "PBEsol": -2.9, "RPBE": -2.78}, {"member": "Σ3 (112)[1-10] symmetric tilt boundary", "r²SCAN": -2.58, "PBEsol": -2.57, "RPBE": -2.34}, {"member": "Σ9 (221)[1-10] symmetric tilt boundary", "r²SCAN": -1.53, "PBEsol": -1.46, "RPBE": -1.47}, {"member": "Σ5 (001) twist boundary", "r²SCAN": -2.79, "PBEsol": -2.67, "RPBE": -2.58}, {"member": "Σ7 (321)[-111] symmetric tilt boundary", "r²SCAN": -1.84, "PBEsol": -1.83, "RPBE": -1.68}, {"member": "Σ9 (114)[1-10] symmetric tilt boundary", "note": "The parted cell's thin grains or its second boundary changed as it relaxed. ", "r²SCAN": -1.74, "PBEsol": -1.7, "RPBE": -1.59}, {"member": "Σ5 (210)[001] symmetric tilt boundary", "note": "So its faces are metastable, and the value of a guest that disturbs them is unsure by up to about 0.5 eV.", "r²SCAN": -1.97, "PBEsol": -1.8, "RPBE": -1.84}, {"member": "Σ5 (310)[001] symmetric tilt boundary", "r²SCAN": -1.96, "PBEsol": -1.85, "RPBE": -1.81}], "agreement": {"margin": 0.05, "all methods": {"on_each_member's_sign": {"agree": 9, "disagree": 0}, "on_each_pair's_order": {"agree": 33, "disagree": 0, "too_close_to_tell": 3}}, "PBEsol against r²SCAN": {"on_each_member's_sign": {"agree": 9, "disagree": 0}, "on_each_pair's_order": {"agree": 33, "disagree": 0, "too_close_to_tell": 3}, "mean_difference": 0.104, "mean_absolute_difference_as_percent_of_the_mean_size": 4.5, "mean_absolute_difference_in_changes_between_members_as_percent_of_their_mean_size": 12.9}, "RPBE against r²SCAN": {"on_each_member's_sign": {"agree": 9, "disagree": 0}, "on_each_pair's_order": {"agree": 35, "disagree": 0, "too_close_to_tell": 1}, "mean_difference": 0.18, "mean_absolute_difference_as_percent_of_the_mean_size": 7.8, "mean_absolute_difference_in_changes_between_members_as_percent_of_their_mean_size": 10.4}}}]}